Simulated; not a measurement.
{"material": "Pnma SrH₂(001) on P-3m1 ZrSe₂(0001)", "family": "junctions of semiconductors and insulators", "design": {"substrate": "ZrSe2", "film": "SrH2", "fit": 1}, "method": "One abrupt interface between two stoichiometric slabs in vacuum, at 0 K, with the film strained to the substrate. Indices are on the axes of each space group's standard setting. Each crystal was relaxed beforehand in r²SCAN+rVV10 in VASP. The learned potential PET-MAD ranked its faces and endings, and with D3 chose the arrangement, and but for magnetic metals and some other magnets set the film's thinning and inner displacements and each slab's far face, which DFT holds as they are. r²SCAN+rVV10 in our DFT code (PAW, 480 eV, dipole correction) relaxed up to 6 Å on each side of the interface, and the same atoms of each slab alone, for up to three pairs of endings. The values are those of the pair with the highest work of separation less the cost of its two cuts, which is the potential's less what the bare slabs gain in DFT. Band edges are those of the unstrained bulk crystals in HSE06, plus any spin–orbit shift from r²SCAN in VASP, lined up by the atoms' potentials in each slab's middle, and followed to the interface along any field there.", "check_against_measurements": {"summary": "The valence offsets were compared with published measurements on 103 pairs, whatever face was measured, and the conduction offsets on 40, many of them derived from measured gaps. They were 0.91 and 0.93 eV off (root mean square). Half of the valence offsets were within 0.38 eV, but 19 missed by over 1 eV, and the worst by 3.9 eV. Sorted afterwards, those with a face that is said to be made neutral by a partly filled plane, or with a warning of a field, did no better than predicting no change, and those with a gap of over 6 eV were about 1.2 eV off. The work and the dipole are unchecked. About a fifth of the library was added after this comparison: most of its magnets, ordered alloys and semimetals, every crystal of over 24 atoms, and those with Pr, Nd or a noble gas.", "properties": {"valence offset": {"bar": "missed, with a mean error in a change of 0.92 eV, against a bar of 0.35 and 1.76 for predicting no change", "least_change_taken_as_resolved": "0.95 eV"}, "conduction offset": {"bar": "missed, with a mean error in a change of 0.70 eV, against a bar of 0.35 and 1.42 for predicting no change", "least_change_taken_as_resolved": "0.95 eV"}}}, "warnings": ["Nothing tests how far the two crystals would react in time, or whether this interface could be grown. Other faces, endings or oxygen contents can give very different values."], "substrate": {"formula": "ZrSe2", "space_group": "P-3m1", "lattice_lengths_A": [3.796, 3.796, 6.192], "face": "(0001)", "cells_in_the_ending": 1, "outer_planes_before_relaxing": "Se, Zr at 1.6 Å", "on_the_relaxed_bare_face": "each element's outermost atom lies at a depth of 0.0 Å for Se and 1.6 Å for Zr", "hse06_gap_eV": 0.85, "r2scan_rvv10_gap_without_spin_orbit_coupling_eV": 0.6, "spin_orbit_coupling_included": true, "bare_ionisation_energy_eV": 5.94, "bare_electron_affinity_eV": 5.1}, "film": {"formula": "SrH2", "space_group": "Pnma", "lattice_lengths_A": [6.319, 3.831, 7.287], "face": "(001)", "cells_in_the_ending": 1, "outer_planes_before_relaxing": "H, Sr at 0.5 Å, H at 0.8 Å, H at 1.8 Å", "on_the_relaxed_bare_face": "each element's outermost atom lies at a depth of 0.0 Å for H and 0.4 Å for Sr", "note": "The lattice lengths are the unstrained crystal's, and the bare levels the strained film's.", "hse06_gap_eV": 4.21, "r2scan_rvv10_gap_without_spin_orbit_coupling_eV": 3.66, "spin_orbit_coupling_included": true, "bare_ionisation_energy_eV": 5.02, "bare_electron_affinity_eV": 0.81}, "fit": "1 cell of SrH₂(001) on 2 of ZrSe₂(0001), with [010] along [11-20], in 25.0 Å² and 54 atoms; the film is strained by +4.0% and −0.9% in the plane and −0.4% along its normal", "values": {"valence_offset_eV": 0.2, "conduction_offset_eV": 3.57, "work_of_separation_J_per_m2": 0.46, "shortest_distance_across_A": 3.14, "interface_dipole_eV": -0.71, "alignment": "staggered (type II), with the lower conduction edge in ZrSe₂ and the higher valence edge in SrH₂"}, "standard_errors": {}, "definitions": {"valence_offset_eV": "The film's valence edge less the substrate's.", "conduction_offset_eV": "The film's conduction edge less the substrate's.", "work_of_separation_J_per_m2": "The energy to part the interface into two relaxed slabs, with the film still strained.", "shortest_distance_across_A": "The shortest distance between an atom of the substrate and one of the film.", "interface_dipole_eV": "How far joining raises the film's levels against the substrate's, from where a common vacuum level puts them."}, "search": ["the learned potential PET-MAD, with D3's dispersion, relaxed 32 placings, and has a work of separation of 0.76 J/m² for this one", "ZrSe₂ ends, before relaxing and in one cell of its face, in Se, Zr at 1.6 Å", "SrH₂ ends, before relaxing and in one cell of its face, in H, Sr at 0.5 Å, H at 0.8 Å, H at 1.8 Å"], "other_endings": [], "bonding": "shortest distance across 3.14 Å (H–Se, the film's atom first); contacts within 1.17 times their covalent radii and 0.7 Å of both atoms' shortest: Sr–Se 12.0 per nm² at 3.38–3.43 Å", "structure": {"cell_A": [[3.796, 0.0, 0.0], [0.0, 6.575, 0.0], [0.0, 0.0, 53.76]], "symbols": "Se Zr Se Se Zr Se Se Zr Se Se Zr Se Se Zr Se Se Zr Se Se Zr Se Se Zr Se H Sr H H Sr H H Sr H H Sr H H Sr H H Sr H H Sr H H Sr H H Sr H H Sr H", "substrate_atoms": 24, "positions_from_the_learned_potential_A": [[1.9, 1.1, 6.74], [3.79, 6.57, 8.31], [3.79, 2.19, 9.86], [1.9, 1.1, 12.88], [0.0, 0.0, 14.45], [3.8, 2.19, 16.02], [1.9, 1.1, 19.08], [0.0, 0.0, 20.64], [3.8, 2.19, 22.21], [1.91, 1.11, 25.18], [0.01, 0.03, 26.73], [0.01, 2.21, 28.35], [0.0, 4.38, 6.74], [1.89, 3.28, 8.31], [1.9, 5.48, 9.86], [-0.0, 4.38, 12.88], [1.9, 3.29, 14.45], [1.9, 5.48, 16.02], [-0.0, 4.38, 19.08], [1.9, 3.29, 20.64], [1.9, 5.48, 22.21], [0.01, 4.39, 25.22], [1.91, 3.28, 26.76], [1.91, 5.49, 28.37], [0.01, 1.96, 47.02], [1.91, 3.38, 46.62], [1.91, 5.8, 46.59], [0.01, 4.15, 45.4], [0.01, 0.02, 45.26], [1.91, 1.93, 44.64], [1.91, 5.17, 43.64], [0.01, 3.27, 43.18], [0.01, 0.77, 42.9], [1.91, 2.64, 41.88], [1.91, 0.15, 41.57], [0.01, 4.8, 41.12], [0.01, 1.51, 40.05], [1.91, 3.44, 39.6], [1.91, 5.93, 39.29], [0.01, 4.07, 38.25], [0.01, 6.56, 37.94], [1.91, 1.91, 37.49], [1.91, 5.19, 36.41], [0.01, 3.27, 35.97], [0.01, 0.78, 35.66], [1.91, 2.65, 34.67], [1.91, 0.15, 34.3], [0.01, 4.84, 33.99], [0.01, 1.45, 32.99], [1.91, 3.39, 32.26], [1.91, 5.81, 32.12], [0.01, 4.16, 31.05], [0.01, 0.03, 30.85], [1.91, 1.46, 30.81]], "relaxed_positions_A": [[1.9, 1.1, 6.74], [3.79, 6.57, 8.31], [3.79, 2.19, 9.86], [1.9, 1.1, 12.88], [0.0, 0.0, 14.45], [3.8, 2.19, 16.02], [1.9, 1.1, 19.08], [0.0, 0.0, 20.64], [3.8, 2.19, 22.21], [1.91, 1.12, 25.2], [0.01, 0.05, 26.76], [0.01, 2.22, 28.36], [0.0, 4.38, 6.74], [1.89, 3.28, 8.31], [1.9, 5.48, 9.86], [0.0, 4.38, 12.88], [1.9, 3.29, 14.45], [1.9, 5.48, 16.02], [0.0, 4.38, 19.08], [1.9, 3.29, 20.64], [1.9, 5.48, 22.21], [0.01, 4.41, 25.23], [1.91, 3.29, 26.78], [1.91, 5.51, 28.37], [0.01, 1.94, 47.08], [1.91, 3.36, 46.69], [1.91, 5.78, 46.65], [0.01, 4.13, 45.47], [0.01, -0.0, 45.32], [1.91, 1.91, 44.7], [1.91, 5.15, 43.7], [0.01, 3.25, 43.25], [0.01, 0.75, 42.97], [1.9, 2.62, 41.95], [1.91, 0.13, 41.64], [0.01, 4.78, 41.19], [0.01, 1.5, 40.11], [1.91, 3.42, 39.66], [1.9, 5.91, 39.35], [0.01, 4.05, 38.32], [0.01, 6.54, 38.01], [1.91, 1.89, 37.56], [1.91, 5.17, 36.48], [0.01, 3.25, 36.04], [0.01, 0.76, 35.73], [1.91, 2.63, 34.68], [1.91, 0.13, 34.4], [0.01, 4.8, 33.91], [0.01, 1.46, 32.98], [1.91, 3.37, 32.35], [1.91, 5.8, 32.17], [0.01, 4.11, 30.99], [0.01, -0.01, 30.96], [1.91, 1.47, 30.74]], "largest_force_eV_per_A": 0.05}, "run_times": ["structure search with the learned potential PET-MAD and D3 (54 atoms): 89 s on 16 vCPUs (AMD EPYC).", "r²SCAN+rVV10 potentials and edges of a bulk crystal in our DFT code, 2 runs (3 to 12 atoms): 6 s each on 16 vCPUs (AMD EPYC, Intel Xeon).", "HSE06 band edges of a bulk crystal in our DFT code, 2 runs (3 to 12 atoms): 5 to 7 s each on 16 vCPUs (AMD EPYC).", "r²SCAN+rVV10 relaxation of a slab in our DFT code, 3 runs (24 to 54 atoms): 34 to 185 s each on 16 vCPUs (Intel Xeon).", "r²SCAN+rVV10 single point of a slab in our DFT code, 3 runs (24 to 54 atoms): 13 to 94 s each on 16 vCPUs (Intel Xeon)."]}